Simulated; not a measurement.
{"formula": "Cs4GaBr7", "space_group": "C2", "property": "orbital make-up of the electronic states", "method": {"name": "r²SCAN+rVV10, with Löwdin's projections of the states", "program": "our DFT code", "known_error": "In our tests on 61 crystals, our DFT code and VASP agreed within 0.05 eV on a centre and 1 point on a share nine times in ten, but another choice of orbitals often changes a share by 10 to 60% of itself, and typically moves a centre by 0.1 eV, or by 0.3 for an early metal's d and 0.7 for a metal's p."}, "notes": ["Our DFT code projects the states on free atoms' orbitals, made orthogonal by Löwdin's method, and our own script averages over energy, so counts and shares are approximate.", "A shell's centre is the mean energy of the middle 80% of its filled states, over all its element's atoms, and its marks are the means around their 10% and 90% points. Its count includes its share of the bonds, so a formally empty shell has one too.", "Energies are from the valence-band top, and states are counted down to −17 eV. A shell may have gaps between its marks, so its centre is a mean and needn't be a level. Weight in a distant band can pull a mark far out, and the centre too.", "The shares of the highest filled and the lowest empty state are means over any states that are degenerate with them. Those within 0.3 eV can differ, since a flatter band nearby can outweigh that state.", "The rest of the states lies in shells that aren't named, such as most elements' outer s, or in no orbital, as between the atoms. Most metals' empty p shells aren't projected on, so their neighbours' counts and shares take in part of that weight.", "The empty d shell of Cs isn't projected on, so the other atoms' shares take in part of that weight.", "These states are calculated without spin–orbit coupling, which would split Br 4p and Cs 5p.", "The remaining notes are on the crystal's structure and ground state.", "The gap of a halide in r²SCAN+rVV10 is typically 25 to 35% too narrow, by our tests."], "structure": {"cell": {"a": 15.051, "b": 7.145, "c": 10.45, "beta": 119.95}, "sites": [["Cs", "4c", 0.1328, 0.0078, 0.8249], ["Cs", "4c", 0.148, 0.5, 0.5171], ["Ga", "2a", 0, 0.4866, 0], ["Br", "2a", 0, 0.8128, 0], ["Br", "4c", 0.0966, 0.5018, 0.8324], ["Br", "4c", 0.122, 0.9979, 0.4782], ["Br", "4c", 0.1345, 0.3057, 0.1766]], "relaxed_in": "r²SCAN+rVV10", "starting_structure": "a guess, made by putting other elements into a known structure and scaling its cell"}, "values": {"filled_shells": {"Cs 5p": {"electrons_per_atom": 6.0, "centre_eV": -6.94, "lower_mark_eV": -7.1, "upper_mark_eV": -6.8}, "Ga 4s": {"electrons_per_atom": 1.0, "centre_eV": -7.29, "lower_mark_eV": -14.9, "upper_mark_eV": -5.9}, "Ga 4p": {"electrons_per_atom": 1.6, "centre_eV": null, "lower_mark_eV": null, "upper_mark_eV": -2.9}, "Br 4p": {"electrons_per_atom": 5.6, "centre_eV": -1.37, "lower_mark_eV": -3.5, "upper_mark_eV": -0.3}}, "shares_within_0.3_eV_of_the_valence_band_top_percent": {"Br 4p": 96, "the rest": 3}, "shares_within_0.3_eV_of_the_conduction_band_bottom_percent": {"Ga 4s": 44, "Br 4p": 42, "the rest": 14}, "shares_of_the_highest_filled_state_percent": {"Br 4p": 95, "the rest": 5}, "shares_of_the_lowest_empty_state_percent": {"Ga 4s": 38, "Br 4p": 35, "the rest": 27}}, "ground_state": {"method": "r²SCAN+rVV10", "program": "our DFT code", "energy_above_hull_meV_per_atom": 84, "magnetic_order": "none"}, "notes_on_the_results": {"notes": ["Part of Ga 4p lies far down, among the s bands, which pull its lower mark down to −14.6 eV, and can pull its centre too, which comes out at −6.61 eV, so neither is given as a value.", "The highest energy at which Cs 5p holds most of the states is −6.70 eV, and the next band begins 0.65 eV above that."]}, "run_times": {"this_property": ["Our DFT code, r²SCAN+rVV10 single point with density of states (12 atoms, 5×5×5 k-mesh, 10×10×10 k-mesh for the density of states): 3.6 min on 16 vCPUs (Intel Xeon)."]}}